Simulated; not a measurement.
{"property": "local vibrational modes of a defect", "host": "silicon", "formula": "Si", "defect": "Ge on a site of Si paired with an interstitial N", "symbol": "Ge_Si–N_i", "charge": "+1", "space_group_of_the_host": "Fd-3m", "series": ["Local modes of an interstitial N paired with another defect, in silicon", "Local modes of Ge_Si–N_i in silicon, by charge", "Local modes of Ge_Si–N_i(+1) across hosts"], "method": "Every value is calculated by DFT, and not measured, in the plane-wave PAW program VASP 6.6.1, and is in the meta-GGA r²SCAN unless it's under another method's name. The cell has 216 sites, on the lattice of r²SCAN in our DFT code, with one mean-value k-point, a cutoff of 500 eV and the PAW files Ge_d, N_GW_new and Si. Its charge has a uniform background, and its forces no correction for that. Each run began with a rough one in PBEsol, from neutral atoms, whose mismatch in charge can set off a BRMIX warning there. The form and spin that it starts from were the lowest at this charge in HSE06, in a search of many sites, shapes and spins in our DFT code, on an earlier build, in which this charge is stable for some Fermi levels. That leaves out states whose carrier spreads into the host's bands. Such a search misses a lower form in about 4% of cases. r²SCAN relaxed that start, and moved the light atom (N#1) by ±0.02 Å along three axes. The other force constants began as the perfect supercell's in r²SCAN, with guessed springs for new bonds. Those that a local mode needs were then calculated, by further moves along it, until at least 95% of it lay along calculated moves. That analysis is by our own code. To compare methods, r²SCAN, the screened hybrid HSE06 and the GGAs PBEsol and RPBE were each set to relax the defect in a cell of 64 sites with one k-point, and to move it there along the highest of those modes, up to three (only the highest of a degenerate set), allowing for a small change in their shape. All keep that one lattice. Each method's own would change its values. There is no dispersion term, spin–orbit coupling, temperature or zero-point expansion of the lattice.", "lab_check": "For modes of heavier atoms, r²SCAN passed a check against 45 measured lines in semiconductors, with none in an oxide. It found no mode for one. Its harmonic values of the rest were 2.0% off on average and 9% at worst, and its changes between defects in one host were 8% off, with the right sign in 269 of the 270 that were over 3%. HSE06 was about 2% off, and PBEsol and RPBE 3 to 4% too low. Over both H and heavier atoms, 45 isotope shifts were 4.6% off. Most of the measured lines were read in abstracts, reviews and tables, and no mode in a gap of the host's bands was among them.", "known_error": "In four defects in silicon, a 2×2×2 k-mesh changed the local modes in this cell by at most 1.3%. But it changed the two of H beside Pt by 6% and 25%, and H beside Ag didn't converge on it, so a defect with a deep level and a soft bond can be much further off. Harder PAW files at 950 eV changed 115 defects' modes by 0.5% on average and 7% at most. Moving every atom changed three defects' by at most 0.2%. A mode near a band's edge can count as local in one cell and not in another, and one can be missed if it's weakly localised, above all in a gap, or if it lies mostly on a displaced neighbour. Under 1,000 cm⁻¹ HSE06's values, which come from its forces, are now and then rough. ", "definitions": "A local mode here lies outside the perfect crystal's phonon bands (over 1% above their top, or in a gap and 2.5% clear of them), and has at least 30% of its kinetic energy on the light atoms and their neighbours. The defect's other atoms may have modes of their own, which are given apart, and only where they were calculated and lie over 2% above the bands. The point group is that of the atoms within about 3 Å of the defect, to 0.05 Å. Modes that it makes degenerate are given as one, at their mean, since the cell's shape and its k-points can split them, and can lower the point group too. Wavenumbers are harmonic unless they're called anharmonic, and are for each element's commonest isotope. Whether a mode shows in infrared absorption or Raman scattering isn't calculated. A light atom's force constants and own wavenumbers are with every other atom held, along its three principal axes, and aren't lines of a spectrum. Its quartiles are those of the wavenumbers among which its kinetic energy along that axis is shared once all atoms move. Inside the host's bands these are rough, since they rest mostly on the perfect crystal's force constants, and are no sharp lines. A small v is a vacancy.", "structure_in_r²SCAN": {"shape": "One N lies between the sites, with 3 Si at 1.70 to 1.78 Å. One Ge lies on a 4-fold site of Si, with 4 Si at 2.41 to 2.53 Å. Those two atoms are 3.77 Å apart.", "point_group": "Cs", "atoms_Å": {"N#1": "0.000 0.000 0.000", "Si#2": "-0.073 0.065 1.694", "Si#3": "-1.190 1.188 -0.574", "Si#4": "1.196 -1.198 -0.546", "Ge#5": "-2.560 2.556 1.061"}, "largest_force_left_eV/Å": 0.008}, "electrons_in_r²SCAN": {"net_spin_μB": 0, "least_gap_within_one_spin_at_the_k_point_eV": 0.65, "energies_of_other_net_spins_above_it_unrelaxed_with_64_sites_and_one_k_point_eV": {"2 μB": 0.84}}, "top_of_the_host's_phonon_bands_in_r²SCAN": "519 cm⁻¹, from the force constants of a perfect cell of 216 sites.", "local_modes": [{"r²SCAN_wavenumber_cm⁻¹": 882, "degeneracy": 1, "lies": "70% above the host's phonon bands", "motion": "It mainly stretches Si#2–N#1.", "shares_of_its_kinetic_energy": {"N#1": 0.71, "Si#2": 0.27}, "moves_for_a_longest_of_1": {"N#1": "0.21 -0.20 -0.96", "Si#2": "-0.02 0.01 0.44", "Si#4": "-0.05 0.05 0.04"}, "changes_of_bonds_with_those_moves": {"N#1–Si#2": 1.41, "N#1–Si#4": -0.64}, "direction_of_N#1's_move": "17° from a ⟨100⟩ direction", "isotopes_in_r²SCAN": [{"change": "¹⁵N in place of ¹⁴N at N#1", "wavenumber_cm⁻¹": 861, "shift_cm⁻¹": -21.0}, {"change": "³⁰Si in place of ²⁸Si at Si#2", "wavenumber_cm⁻¹": 874, "shift_cm⁻¹": -8.0}], "by_method_with_64_sites_and_one_k_point_cm⁻¹": {"r²SCAN": 881, "HSE06": 898, "PBEsol": 849, "RPBE": 850}, "methods'_range_as_%_of_their_mean": 5.7}, {"r²SCAN_wavenumber_cm⁻¹": 815, "degeneracy": 1, "lies": "57% above the host's phonon bands", "shares_of_its_kinetic_energy": {"N#1": 0.79, "Si#3": 0.1, "Si#4": 0.09}, "moves_for_a_longest_of_1": {"N#1": "0.68 -0.68 0.25", "Si#2": "0.00 0.00 -0.11", "Si#3": "-0.17 0.17 -0.10", "Si#4": "-0.16 0.16 0.07"}, "changes_of_bonds_with_those_moves": {"N#1–Si#2": -0.3, "N#1–Si#3": 1.25, "N#1–Si#4": -1.08}, "direction_of_N#1's_move": "15° from a ⟨110⟩ direction", "isotopes_in_r²SCAN": [{"change": "¹⁵N in place of ¹⁴N at N#1", "wavenumber_cm⁻¹": 793, "shift_cm⁻¹": -21.6}], "by_method_with_64_sites_and_one_k_point_cm⁻¹": {"r²SCAN": 829, "HSE06": 836, "PBEsol": 826, "RPBE": 814}, "methods'_range_as_%_of_their_mean": 2.7}], "light_atoms_in_r²SCAN": [{"atom": "N#1", "neighbours_Å": {"Si#2": 1.697, "Si#3": 1.776, "Si#4": 1.778}, "principal_axes": [{"axis": "-0.38 0.37 0.85", "force_constant_eV/Å²": 30.0, "own_wavenumber_cm⁻¹": 763, "quartiles_cm⁻¹": [490, 880, 880]}, {"axis": "-0.60 0.60 -0.53", "force_constant_eV/Å²": 27.3, "own_wavenumber_cm⁻¹": 728, "quartiles_cm⁻¹": [820, 820, 820]}, {"axis": "0.71 0.71 0.01", "force_constant_eV/Å²": 3.56, "own_wavenumber_cm⁻¹": 263, "quartiles_cm⁻¹": [190, 270, 270]}]}], "bonds_by_method_with_64_sites_and_one_k_point_Å": {"N#1–Si#2": {"r²SCAN": 1.696, "HSE06": 1.692, "PBEsol": 1.713, "RPBE": 1.713}}, "host_crystal": {"primitive_cell_Å": ["0.0000 2.7221 -2.7221", "-2.7221 -2.7221 0.0000", "0.0000 2.7221 2.7221"], "supercell_matrices": {"216 sites": [[-3, -6, -3], [-3, 0, 3], [-3, 0, -3]], "64 sites": [[-2, -4, -2], [-2, 0, 2], [-2, 0, -2]]}}, "run_times": ["r²SCAN relaxation, force constants and local modes, in VASP, in the main cell (217 atoms): 3,508 s on 32 vCPUs (AMD EPYC).", "r²SCAN relaxation and displacements, in VASP, in the small cell (65 atoms): 349 s on 16 vCPUs (Intel Xeon).", "HSE06 relaxation and displacements, in VASP, in the small cell (65 atoms): 492 s on 16 vCPUs (Intel Xeon).", "PBEsol relaxation and displacements, in VASP, in the small cell (65 atoms): 160 s on 16 vCPUs (Intel Xeon).", "RPBE relaxation and displacements, in VASP, in the small cell (65 atoms): 115 s on 16 vCPUs (AMD EPYC).", "r²SCAN single point at another spin, in VASP, in the small cell (65 atoms): 73 s on 16 vCPUs (AMD EPYC)."]}